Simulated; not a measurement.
{"material": "C2/m MgV₂O₆(10-1) on Pnma GeS(100)", "family": "junctions of semiconductors and insulators", "design": {"substrate": "GeS", "film": "MgV2O6", "fit": 1}, "method": "One abrupt interface between two stoichiometric slabs in vacuum, at 0 K, with the film strained to the substrate. Indices are on the axes of each space group's standard setting. Each crystal was relaxed beforehand in r²SCAN+rVV10 in VASP. The learned potential PET-MAD ranked its faces and endings, and with D3 chose the arrangement, and but for magnetic metals and some other magnets set the film's thinning and inner displacements and each slab's far face, which DFT holds as they are. r²SCAN+rVV10 in our DFT code (PAW, 480 eV, dipole correction) relaxed up to 6 Å on each side of the interface, and the same atoms of each slab alone, for up to three pairs of endings. The values are those of the pair with the highest work of separation less the cost of its two cuts, which is the potential's less what the bare slabs gain in DFT. Band edges are those of the unstrained bulk crystals in HSE06, plus any spin–orbit shift from r²SCAN in VASP, lined up by the atoms' potentials in each slab's middle, and followed to the interface along any field there.", "check_against_measurements": {"summary": "The valence offsets were compared with published measurements on 103 pairs, whatever face was measured, and the conduction offsets on 40, many of them derived from measured gaps. They were 0.91 and 0.93 eV off (root mean square). Half of the valence offsets were within 0.38 eV, but 19 missed by over 1 eV, and the worst by 3.9 eV. Sorted afterwards, those with a face that is said to be made neutral by a partly filled plane, or with a warning of a field, did no better than predicting no change, and those with a gap of over 6 eV were about 1.2 eV off. The work and the dipole are unchecked. About a fifth of the library was added after this comparison: most of its magnets, ordered alloys and semimetals, every crystal of over 24 atoms, and those with Pr, Nd or a noble gas.", "properties": {"valence offset": {"bar": "missed, with a mean error in a change of 0.92 eV, against a bar of 0.35 and 1.76 for predicting no change", "least_change_taken_as_resolved": "0.95 eV"}, "conduction offset": {"bar": "missed, with a mean error in a change of 0.70 eV, against a bar of 0.35 and 1.42 for predicting no change", "least_change_taken_as_resolved": "0.95 eV"}}}, "known_limit": "Our DFT code often warns that a k-mesh, which is shifted off Γ, lacks the crystal's symmetry. For 107 bulk crystals with that warning, the HSE06 gaps were within 0.1 eV of VASP's. Its effect on the slabs is untested.", "warnings": ["Nothing tests how far the two crystals would react in time, or whether this interface could be grown. Other faces, endings or oxygen contents can give very different values."], "substrate": {"formula": "GeS", "space_group": "Pnma", "lattice_lengths_A": [10.519, 3.602, 4.409], "face": "(100)", "cells_in_the_ending": 1, "outer_planes_before_relaxing": "GeS, GeS at 2.5 Å", "on_the_relaxed_bare_face": "each element's outermost atom lies at a depth of 0.0 Å for Ge and 0.3 Å for S", "hse06_gap_eV": 1.69, "r2scan_rvv10_gap_without_spin_orbit_coupling_eV": 1.3, "spin_orbit_coupling_included": true, "bare_ionisation_energy_eV": 5.16, "bare_electron_affinity_eV": 3.47}, "film": {"formula": "MgV2O6", "space_group": "C2/m", "lattice_lengths_A": [9.242, 3.469, 6.634], "face": "(10-1)", "cells_in_the_ending": 1, "outer_planes_before_relaxing": "O, O at 0.4 Å, MgVO at 1.0 Å, VO at 1.4 Å", "on_the_relaxed_bare_face": "each element's outermost atom lies at a depth of 0.0 Å for O, 0.7 Å for V and 1.1 Å for Mg", "note": "The lattice lengths are the unstrained crystal's, and the bare levels the strained film's.", "hse06_gap_eV": 3.98, "r2scan_rvv10_gap_without_spin_orbit_coupling_eV": 2.85, "spin_orbit_coupling_included": false, "bare_ionisation_energy_eV": 8.58, "bare_electron_affinity_eV": 4.6}, "fit": "1 cell of MgV₂O₆(10-1) on 2 of GeS(100), with [010] along [010], in 31.8 Å² and 94 atoms; the film is strained by +3.8% and −1.6% in the plane and −1.2% along its normal", "values": {"valence_offset_eV": -3.06, "conduction_offset_eV": -0.77, "work_of_separation_J_per_m2": 0.47, "shortest_distance_across_A": 2.78, "interface_dipole_eV": 0.36, "alignment": "staggered (type II), with the lower conduction edge in MgV₂O₆ and the higher valence edge in GeS"}, "standard_errors": {}, "definitions": {"valence_offset_eV": "The film's valence edge less the substrate's.", "conduction_offset_eV": "The film's conduction edge less the substrate's.", "work_of_separation_J_per_m2": "The energy to part the interface into two relaxed slabs, with the film still strained.", "shortest_distance_across_A": "The shortest distance between an atom of the substrate and one of the film.", "interface_dipole_eV": "How far joining raises the film's levels against the substrate's, from where a common vacuum level puts them."}, "search": ["the learned potential PET-MAD, with D3's dispersion, relaxed 32 placings, and has a work of separation of 0.52 J/m² for this one", "GeS ends, before relaxing and in one cell of its face, in GeS, GeS at 2.5 Å", "MgV₂O₆ ends, before relaxing and in one cell of its face, in O, O at 0.4 Å, MgVO at 1.0 Å, VO at 1.4 Å"], "other_endings": [], "bonding": "shortest distance across 2.78 Å (O–Ge, the film's atom first); contacts within 1.17 times their covalent radii and 0.7 Å of both atoms' shortest: none", "structure": {"cell_A": [[3.602, 0.0, 0.0], [0.0, 8.819, 0.0], [0.0, 0.0, 57.6]], "symbols": "Ge S S Ge Ge S S Ge Ge S S Ge Ge S S Ge Ge S S Ge Ge S S Ge Ge S S Ge Ge S S Ge Ge S S Ge Ge S S Ge O O O V Mg V O O O O O O V Mg V O O O O O O V Mg V O O O O O O V Mg V O O O O O O V Mg V O O O O O O V Mg V O O O", "substrate_atoms": 40, "positions_from_the_learned_potential_A": [[2.7, 2.65, 6.99], [0.9, 4.25, 7.3], [2.7, 2.06, 9.33], [0.9, 0.46, 9.64], [2.7, 3.83, 12.36], [0.9, 2.24, 12.65], [2.7, 0.03, 14.72], [0.9, 1.63, 15.02], [2.7, 2.78, 17.62], [0.9, 4.38, 17.91], [2.7, 2.17, 19.98], [0.9, 0.58, 20.28], [2.7, 3.83, 22.88], [0.9, 2.24, 23.17], [2.7, 0.03, 25.24], [0.9, 1.63, 25.54], [2.7, 2.65, 28.36], [0.9, 4.27, 28.63], [2.7, 2.06, 30.67], [0.91, 0.43, 30.99], [2.7, 7.06, 6.99], [0.9, 8.66, 7.3], [2.7, 6.47, 9.33], [0.9, 4.87, 9.64], [2.7, 8.24, 12.36], [0.9, 6.64, 12.65], [2.7, 4.44, 14.72], [0.9, 6.03, 15.02], [2.7, 7.19, 17.62], [0.9, 8.79, 17.91], [2.7, 6.58, 19.98], [0.9, 4.99, 20.28], [2.7, 8.24, 22.88], [0.9, 6.64, 23.17], [2.7, 4.44, 25.24], [0.9, 6.03, 25.54], [2.7, 7.15, 28.15], [0.9, 8.73, 28.45], [2.7, 6.55, 30.5], [0.9, 5.01, 30.9], [1.05, 1.93, 50.61], [2.89, 0.0, 50.43], [0.84, 4.54, 50.0], [0.9, 0.03, 49.91], [2.97, 6.04, 49.53], [0.93, 3.02, 49.34], [1.16, 7.11, 49.74], [2.74, 2.9, 48.8], [0.89, 0.65, 48.38], [2.77, 5.44, 47.64], [0.94, 3.31, 47.29], [2.74, 7.9, 46.73], [2.74, 3.18, 46.77], [0.94, 0.36, 46.45], [2.73, 6.33, 46.21], [2.74, 1.62, 46.22], [0.94, 6.2, 45.71], [2.75, 4.1, 45.35], [0.94, 8.76, 44.54], [2.75, 6.65, 44.17], [0.94, 2.4, 43.67], [0.95, 6.53, 43.67], [2.75, 3.69, 43.39], [0.94, 0.85, 43.12], [0.95, 4.97, 43.1], [2.74, 0.72, 42.61], [0.94, 7.44, 42.25], [2.75, 3.28, 41.44], [0.95, 1.17, 41.08], [2.74, 5.74, 40.58], [2.75, 1.05, 40.57], [0.95, 7.03, 40.3], [2.74, 4.19, 40.02], [2.75, 8.32, 40.01], [0.94, 4.06, 39.52], [2.75, 1.96, 39.15], [0.94, 6.62, 38.35], [2.75, 4.5, 37.96], [0.95, 0.27, 37.44], [0.95, 4.36, 37.48], [2.74, 1.54, 37.25], [0.94, 7.51, 36.93], [0.95, 2.8, 36.94], [2.74, 7.39, 36.39], [0.94, 5.29, 36.07], [2.8, 1.21, 35.31], [0.94, 7.8, 34.86], [2.66, 3.6, 34.04], [2.74, 7.67, 34.37], [0.87, 4.71, 34.17], [2.84, 1.88, 33.81], [2.77, 6.14, 33.72], [0.9, 1.84, 33.28], [2.7, 8.76, 33.07]], "relaxed_positions_A": [[2.7, 2.65, 6.99], [0.9, 4.25, 7.3], [2.7, 2.06, 9.33], [0.9, 0.46, 9.64], [2.7, 3.83, 12.36], [0.9, 2.24, 12.65], [2.7, 0.03, 14.72], [0.9, 1.63, 15.02], [2.7, 2.78, 17.62], [0.9, 4.38, 17.91], [2.7, 2.17, 19.98], [0.9, 0.58, 20.28], [2.7, 3.83, 22.88], [0.9, 2.24, 23.17], [2.7, 0.03, 25.24], [0.9, 1.63, 25.54], [2.7, 2.69, 28.34], [0.9, 4.3, 28.63], [2.7, 2.06, 30.65], [0.9, 0.43, 30.89], [2.7, 7.06, 6.99], [0.9, 8.66, 7.3], [2.7, 6.47, 9.33], [0.9, 4.87, 9.64], [2.7, 8.24, 12.36], [0.9, 6.64, 12.65], [2.7, 4.44, 14.72], [0.9, 6.03, 15.02], [2.7, 7.19, 17.62], [0.9, 8.79, 17.91], [2.7, 6.58, 19.98], [0.9, 4.99, 20.28], [2.7, 8.24, 22.88], [0.9, 6.64, 23.17], [2.7, 4.44, 25.24], [0.9, 6.03, 25.54], [2.7, 7.17, 28.13], [0.9, 8.75, 28.44], [2.7, 6.57, 30.51], [0.9, 5.04, 30.89], [1.05, 1.9, 50.58], [2.89, -0.02, 50.4], [0.84, 4.52, 49.97], [0.9, 0.01, 49.88], [2.97, 6.02, 49.5], [0.93, 3.0, 49.32], [1.16, 7.08, 49.71], [2.74, 2.88, 48.77], [0.89, 0.62, 48.35], [2.77, 5.41, 47.61], [0.95, 3.29, 47.26], [2.74, 7.88, 46.7], [2.74, 3.16, 46.74], [0.94, 0.34, 46.43], [2.73, 6.31, 46.18], [2.74, 1.59, 46.19], [0.94, 6.17, 45.68], [2.75, 4.07, 45.32], [0.94, 8.74, 44.51], [2.75, 6.63, 44.15], [0.94, 2.38, 43.65], [0.95, 6.5, 43.64], [2.75, 3.66, 43.37], [0.94, 0.82, 43.09], [0.95, 4.95, 43.08], [2.75, 0.7, 42.58], [0.94, 7.41, 42.22], [2.75, 3.26, 41.42], [0.95, 1.15, 41.05], [2.75, 5.72, 40.55], [2.75, 1.03, 40.55], [0.95, 7.0, 40.27], [2.74, 4.16, 39.99], [2.75, 8.29, 39.98], [0.94, 4.04, 39.49], [2.75, 1.94, 39.13], [0.94, 6.6, 38.32], [2.75, 4.5, 37.94], [0.95, 0.27, 37.45], [0.95, 4.37, 37.43], [2.74, 1.54, 37.21], [0.94, 7.53, 36.91], [0.95, 2.8, 36.92], [2.74, 7.39, 36.39], [0.94, 5.27, 36.01], [2.8, 1.21, 35.29], [0.94, 7.81, 34.88], [2.66, 3.59, 34.0], [2.74, 7.68, 34.36], [0.87, 4.7, 34.08], [2.85, 1.88, 33.78], [2.77, 6.14, 33.72], [0.9, 1.84, 33.28], [2.7, 8.74, 33.05]], "largest_force_eV_per_A": 0.021}, "run_times": ["structure search with the learned potential PET-MAD and D3 (94 atoms): 240 s on 16 vCPUs (AMD EPYC).", "r²SCAN+rVV10 potentials and edges of a bulk crystal in our DFT code, 2 runs (8 to 9 atoms): 6 s each on 16 vCPUs (AMD EPYC, Intel Xeon).", "HSE06 band edges of a bulk crystal in our DFT code, 2 runs (8 to 9 atoms): 6 to 11 s each on 16 vCPUs (AMD EPYC, Intel Xeon).", "r²SCAN+rVV10 relaxation of a slab in our DFT code, 3 runs (40 to 94 atoms): 71 to 573 s each on 16 vCPUs (Intel Xeon).", "r²SCAN+rVV10 single point of a slab in our DFT code, 3 runs (40 to 94 atoms): 44 to 333 s each on 16 vCPUs (Intel Xeon)."]}